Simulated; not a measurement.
{"property": "wetting of a surface by a metal: the energies of its first pseudomorphic layers", "metal": "Ru", "substrate": "Ir(110)", "series": ["Whole layers on Ir(110), by the metal", "Whole layers of Ru, by the substrate"], "slab": "The slab was cut from the bulk crystal, and its lowest 3 atoms are held. Its cell has 11 atoms.", "method": "Plane-wave PAW DFT, with a dipole correction, a 18×13 k-mesh shifted off Γ and 0.15 eV of Gaussian smearing, from which the energies are extrapolated to none. r²SCAN+rVV10 (cutoff 570 eV) chose the structures. PBEsol (420 eV), rev-vdW-DF2 (420 eV) and RPBE (420 eV) relaxed those again wherever they give a value, with no wider search. Each of these has its own lattice constant. In the DFT code each final energy had a search for lower electronic states with collinear spins, which doesn't try every magnetic order. There is no spin–orbit, zero-point or thermal term, and no vibrations were calculated. The free atom is in each method's lowest state, which needn't be the real atom's.", "search": "Each layer has one atom in the face's smallest cell. It was relaxed from each deep hollow of the best stack so far. The stacks of two and three were also built whole on the clean slab, with each layer in either of its two deepest places, and relaxed. Each method then relaxed the best again from a shifted start with no symmetry, while the other places may be saddles. The buried layer began as the first, with its atom and the substrate's top one swapped. The face's smallest cell allows nothing with a longer period, such as a slightly denser or looser layer, a dislocation, a ripple, or an alloy or antiferromagnetic order within a layer, any of which could lie lower. The clean face is unreconstructed too, which favours wetting where the real one reconstructs.", "definitions": "A layer's energy is the best stack's with it less the best without it, for each atom, over the unstrained bulk metal. If the first is negative, a whole layer is lower than large islands on this bare surface, so the metal wets it in equilibrium. If it's positive, this pseudomorphic layer alone doesn't wet.", "known_errors": "This method missed our own mark against measurements. In r²SCAN+rVV10 the first layer's sign gave the observed growth in 29 of 35 pairs, and wrongly said 'wets' in 1 and 'does not wet' in 5, while guessing that metals alone are wetted gets 29. Most of the latter misses are cobalt's. Real growth needn't be in equilibrium, and no nitride or carbide was among those pairs. On twelve of their own faces, metals' layers, which should be zero, were within 0.04 eV of it (about 1% of their cohesive energies). The smallest cell can hold a layer that isn't stable. ", "layers'_energies_over_the_bulk_metal_eV": {"layer 1": {"r²SCAN+rVV10": -0.05, "PBEsol": 0.03, "rev-vdW-DF2": 0.04, "RPBE": 0.03}, "layer 2": {"r²SCAN+rVV10": 0.13, "PBEsol": 0.1, "rev-vdW-DF2": 0.1, "RPBE": 0.1}, "layer 3": {"r²SCAN+rVV10": 0.04, "PBEsol": 0.04, "rev-vdW-DF2": 0.04, "RPBE": 0.03}}, "agreement_on_the_sign": {"layer 1": "too close to tell, as a value is within 0.04 eV of zero", "layer 2": "all 4 methods agree", "layer 3": "too close to tell, as a value is within 0.04 eV of zero"}, "first_layer's_change_of_the_surface_energy_J_per_m2": {"r²SCAN+rVV10": -0.07, "PBEsol": 0.05, "rev-vdW-DF2": 0.07, "RPBE": 0.05}, "first_layer's_binding_against_free_atoms_eV": {"r²SCAN+rVV10": 6.72, "PBEsol": 7.74, "rev-vdW-DF2": 7.12, "RPBE": 5.94}, "first_layer_buried_under_the_substrate's_top_layer_over_lying_on_it_eV": {"r²SCAN+rVV10": -0.01, "PBEsol": -0.07, "rev-vdW-DF2": -0.09, "RPBE": -0.07}, "free_atom's_unpaired_electrons": {"r²SCAN+rVV10": 4.0, "PBEsol": 4.0, "rev-vdW-DF2": 4.0, "RPBE": 4.0}, "bulk_metal_cohesive_energy_eV": {"r²SCAN+rVV10": 6.67, "PBEsol": 7.77, "rev-vdW-DF2": 7.16, "RPBE": 5.98}, "in_r²SCAN+rVV10": {"surface_cell_ang": [[2.711, 0.0], [0.0, 3.834]], "bulk_metal": "hcp, with a = 2.697 Å and c = 4.253 Å", "principal_strains_of_the_layers_percent": {"against fcc (110) at the same volume per atom": [1.7, 1.7]}, "clean_slab": {"work_function_eV": 4.93}, "with 1 layer": {"neighbours_beneath_from_the_first_layer_up": ["1 Ir at 2.57 Å and 4 Ir at 2.61 Å, and straight above Ir at a depth of 2.57 Å"], "bader_charges_from_the_first_layer_up_e": [0.21], "Hirshfeld_moments_from_the_first_layer_up_muB": [0.77], "top_layer's_d_band_centre_within_-10_to_8_eV_of_the_Fermi_level_eV": -1.61, "work_function_eV": 4.42, "atoms_ang": ["Ir 0.000 0.000 2.000", "Ir 1.356 1.917 3.356", "Ir 0.000 0.000 4.711", "Ir 1.356 1.917 6.070", "Ir 0.000 0.000 7.405", "Ir 1.356 1.917 8.753", "Ir 0.000 0.000 10.126", "Ir 1.356 1.917 11.490", "Ir 0.000 0.000 12.825", "Ir 1.356 1.917 14.182", "Ir 0.000 0.000 15.618", "Ru 1.356 1.917 16.748"]}, "with 2 layers": {"neighbours_beneath_from_the_first_layer_up": ["4 Ir at 2.74 Å and 1 Ir at 2.76 Å, and straight above Ir at a depth of 2.76 Å", "1 Ir at 2.53 Å and 4 Ru at 2.60 Å, and straight above Ir at a depth of 2.53 Å"], "bader_charges_from_the_first_layer_up_e": [0.15, 0.0], "Hirshfeld_moments_from_the_first_layer_up_muB": [0.04, -0.16], "top_layer's_d_band_centre_within_-10_to_8_eV_of_the_Fermi_level_eV": -1.52, "work_function_eV": 4.49, "atoms_ang": ["Ir 0.000 0.000 2.000", "Ir 1.356 1.917 3.356", "Ir 0.000 0.000 4.711", "Ir 1.356 1.917 6.069", "Ir 0.000 0.000 7.391", "Ir 1.356 1.917 8.768", "Ir 0.000 0.000 10.107", "Ir 1.356 1.917 11.475", "Ir 0.000 0.000 12.852", "Ir 1.355 1.917 14.186", "Ir 0.000 0.000 15.540", "Ru 1.355 1.917 16.949", "Ru 2.710 3.834 18.073"]}, "with 3 layers": {"neighbours_beneath_from_the_first_layer_up": ["1 Ir at 2.69 Å and 4 Ir at 2.70 Å, and straight above Ir at a depth of 2.69 Å", "1 Ir at 2.71 Å and 4 Ru at 2.72 Å, and straight above Ir at a depth of 2.71 Å", "1 Ru at 2.50 Å and 4 Ru at 2.60 Å, and straight above Ru at a depth of 2.50 Å"], "bader_charges_from_the_first_layer_up_e": [0.2, 0.03, -0.04], "Hirshfeld_moments_from_the_first_layer_up_muB": [0.03, -0.04, 0.18], "top_layer's_d_band_centre_within_-10_to_8_eV_of_the_Fermi_level_eV": -1.52, "work_function_eV": 4.47, "atoms_ang": ["Ir 0.000 0.000 2.000", "Ir 1.356 1.917 3.356", "Ir 0.000 0.000 4.711", "Ir 1.355 1.917 6.076", "Ir 0.000 0.000 7.389", "Ir 1.355 1.917 8.764", "Ir 0.000 0.000 10.120", "Ir 1.355 1.917 11.460", "Ir -0.001 0.000 12.843", "Ir 1.355 1.917 14.198", "Ir -0.001 0.000 15.553", "Ru 1.355 1.917 16.884", "Ru 2.710 3.834 18.258", "Ru 4.066 5.751 19.379"]}, "with the buried layer": {"top_atoms_ang": ["Ir 0.000 0.000 12.829", "Ir 1.356 1.917 14.180", "Ru 0.000 0.000 15.559", "Ir 1.356 1.917 16.743"]}}, "run_times": ["r²SCAN+rVV10 relaxation of a bulk metal in the DFT code, 2 runs (1 to 2 atoms): 12 to 21 s each on 8 vCPUs (AMD EPYC).", "r²SCAN+rVV10 relaxation of a clean slab (11 atoms): 221 s on 16 vCPUs (AMD EPYC).", "r²SCAN+rVV10 relaxation of whole layers, with the search for lower states, in the DFT code, 16 runs (12 to 14 atoms): 380 to 3,163 s each on 8 vCPUs (AMD EPYC, AMD EPYC 9755, Intel Xeon).", "r²SCAN+rVV10 relaxation of whole layers from a shifted start, with no symmetry, in the DFT code, 4 runs (12 to 14 atoms): 83 to 959 s each on 8 vCPUs (AMD EPYC, Intel Xeon).", "PBEsol relaxation of a bulk metal in the DFT code, 2 runs (1 to 2 atoms): 8 s each on 8 vCPUs (AMD EPYC).", "PBEsol relaxation of a clean slab (11 atoms): 13 s on 16 vCPUs (AMD EPYC).", "PBEsol relaxation of whole layers, with the search for lower states, in the DFT code, 4 runs (12 to 14 atoms): 91 to 117 s each on 8 vCPUs (AMD EPYC).", "PBEsol relaxation of whole layers from a shifted start, with no symmetry, in the DFT code, 4 runs (12 to 14 atoms): 59 to 75 s each on 8 vCPUs (AMD EPYC).", "rev-vdW-DF2 relaxation of a bulk metal in the DFT code, 2 runs (1 to 2 atoms): 7 to 9 s each on 8 vCPUs (AMD EPYC).", "rev-vdW-DF2 relaxation of a clean slab (11 atoms): 15 s on 16 vCPUs (AMD EPYC).", "rev-vdW-DF2 relaxation of whole layers, with the search for lower states, in the DFT code, 4 runs (12 to 14 atoms): 91 to 119 s each on 8 vCPUs (AMD EPYC).", "rev-vdW-DF2 relaxation of whole layers from a shifted start, with no symmetry, in the DFT code, 4 runs (12 to 14 atoms): 56 to 112 s each on 8 vCPUs (AMD EPYC, Intel Xeon).", "RPBE relaxation of a bulk metal in the DFT code, 2 runs (1 to 2 atoms): 8 to 9 s each on 8 vCPUs (AMD EPYC).", "RPBE relaxation of a clean slab (11 atoms): 15 s on 16 vCPUs (AMD EPYC).", "RPBE relaxation of whole layers, with the search for lower states, in the DFT code, 4 runs (12 to 14 atoms): 82 to 116 s each on 8 vCPUs (AMD EPYC).", "RPBE relaxation of whole layers from a shifted start, with no symmetry, in the DFT code, 4 runs (12 to 14 atoms): 61 to 144 s each on 8 vCPUs (AMD EPYC).", "r²SCAN+rVV10 single point of a clean slab, with the search for lower states, in the DFT code (11 atoms): 200 s on 16 vCPUs (AMD EPYC).", "r²SCAN+rVV10 states of a free atom in the DFT code (1 atoms): 60 s on 8 vCPUs (AMD EPYC).", "PBEsol single point of a clean slab, with the search for lower states, in the DFT code (11 atoms): 48 s on 16 vCPUs (AMD EPYC).", "PBEsol states of a free atom in the DFT code (1 atoms): 14 s on 8 vCPUs (AMD EPYC).", "rev-vdW-DF2 single point of a clean slab, with the search for lower states, in the DFT code (11 atoms): 61 s on 16 vCPUs (AMD EPYC).", "rev-vdW-DF2 states of a free atom in the DFT code (1 atoms): 24 s on 8 vCPUs (AMD EPYC).", "RPBE single point of a clean slab, with the search for lower states, in the DFT code (11 atoms): 53 s on 16 vCPUs (AMD EPYC).", "RPBE states of a free atom in the DFT code (1 atoms): 16 s on 8 vCPUs (AMD EPYC)."]}